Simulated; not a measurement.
{"property": "migration barrier, by several methods", "host": "Si", "host_structure": "diamond-cubic", "defect": "interstitial Cu", "charge": 1, "unpaired_electrons": 0, "definition": "The highest point of the lowest path that was found on which the guest can travel without end in at least one direction, counted from the defect's lowest form (a form is a relaxed local minimum), at a fixed charge and spin. As for diffusion in equilibrium, the path needn't pass through that form, though a guest that starts there has to get out of it first. The guest may take a host atom's site while that atom stays beside it (within 3.3 Å for the lowest form, unless the path has a lower one, and about 4.7 Å on the way, or 0.3 Å more in the larger cell). It leaves out the energy to form the defect, and any trapping at others. That path is r²SCAN's, for travel in all three dimensions. A rough first look in r²SCAN tried the charges +2, +1 and 0, and set aside +2, for which it had no lowest form that held its carriers. This one was taken as the lowest of the rest over part of the gap. It needn't be the stable one at a given Fermi level.", "in_every_method": "The structures are r²SCAN's, in fixed supercells on the host's r²SCAN lattice, and the other methods' values are at those. A method shares the doubts of those that it builds on. There is no zero-point, thermal or spin–orbit term, and the two functionals have no added dispersion term. The values are for supercells with no spin polarisation, and a state with opposite moments on two parts of the defect can be lower. A charged cell has a uniform background, and no correction, which would nearly cancel in a barrier.", "check_against_measurements": "The measured barriers were of guests and vacancies, mostly in silicon, all under 2.1 eV, and none of a halogen. RPA+ and CCSD(T) came no nearer than r²SCAN. The search can miss a lower form or path, which no later method would mend, and a measured barrier can include trapping or be along a harder direction.", "methods": [{"method": "r²SCAN", "program": "dft", "how": "Plane-wave PAW DFT, on the host's r²SCAN lattice, with the supercell fixed and all atoms free. Forms were relaxed from many starts and joined by climbing-image elastic bands, in r²SCAN at 420 eV, in 64 sites with 2×2×2 k-points. The search then went on from its low forms and hops in 216 sites with one mean-value k-point. In all it took 32 relaxations and 9 bands in r²SCAN. r²SCAN's barrier is from single points on the deciding structures, at 520 eV with 2×2×2 k-points. Those runs were made earlier, and aren't among the times below.", "known_error": "It missed 20 measured barriers in covalent semiconductors by 0.11 eV on average (at worst 0.75 too low).", "barrier_eV": 0.07}, {"method": "HSE06", "program": "dft", "how": "r²SCAN's value, plus the change from r²SCAN to HSE06 in self-consistent single points, in 64 sites at 520 eV with 2×2×2 k-points.", "known_error": "It missed 20 measured barriers in covalent semiconductors by 0.14 eV on average (at worst 0.76 too low).", "barrier_eV": 0.15}, {"method": "RPA+ on r²SCAN's orbitals", "program": "dft", "how": "r²SCAN's value, plus the change from r²SCAN to exact exchange with random-phase correlation and a local short-range correction, evaluated once on r²SCAN's orbitals. That is for the whole cell of 64 sites at 500 eV, without the cores' correlation, at the one k-point (½, ½, 0).", "known_error": "It missed 19 measured barriers in covalent semiconductors by 0.11 eV on average (at worst 0.78 too low). Another k-point moved its change by up to 0.24 eV in a test with a small gap, and by 0.03 or less in four others.", "barrier_eV": 0.12, "each_run_with_its_scf": ["8.0 minutes on 32 vCPUs, with 14 GiB", "39.1 minutes on 32 vCPUs, with 13 GiB"]}, {"method": "RPA+ on HSE06's orbitals", "program": "dft", "how": "HSE06's value, plus the change from HSE06 to exact exchange with random-phase correlation and a local short-range correction, evaluated once on HSE06's orbitals. That is for the whole cell of 64 sites at 500 eV, without the cores' correlation, at the one k-point (½, ½, 0).", "known_error": "It missed 20 measured barriers in covalent semiconductors by 0.11 eV on average (at worst 0.77 too low). Other k-points moved its change by up to 0.05 eV in five hops in Si and Ge.", "barrier_eV": 0.14, "each_run_with_its_scf": ["22.1 minutes on 32 vCPUs, with 18 GiB", "7.7 minutes on 32 vCPUs, with 18 GiB"]}, {"method": "CCSD(T) embedded in RPA+", "program": "dft", "how": "The value in RPA+ on HSE06's orbitals, plus the change when coupled cluster with singles, doubles and perturbative triples replaces it for 62 electrons on and around 1 Cu and 7 Si, in the same cell and at the same k-point. It keeps about 8 to 11 virtual natural orbitals for each occupied one, with an MP2 correction for more. The rest of the crystal stays in RPA+.", "known_error": "It missed 20 measured barriers in covalent semiconductors by 0.11 eV on average (at worst 0.73 too low). A larger region or more virtual orbitals moved it by up to 0.03 eV in five simple closed-shell hops.", "barrier_eV": 0.11, "each_run_with_its_scf_and_rpa": ["100.7 minutes on 32 vCPUs, with 38 GiB", "77.0 minutes on 32 vCPUs, with 37 GiB"]}], "warnings_in_those_runs": {"correlation_precision": "With these settings, the correlated method runs partly below double precision."}, "structures": {"about": "r²SCAN's places in the smaller cell, in Å, of the atoms near the change, at the minimum and then at the saddle, where like atoms are paired by nearness. The saddle needn't lie beside the minimum, so the arrows needn't show a single hop, and an atom's periodic image may be nearer to the guest than the place that is shown. A star marks CCSD(T)'s region.", "unit_cell_ang": [[5.444, 0.0, 0.0], [0.0, 5.444, 0.0], [0.0, 0.0, 5.444]], "supercell_ang": [[0.0, -10.888, 0.0], [-10.888, 0.0, 0.0], [0.0, 0.0, -10.888]], "atoms": ["Cu* 0.00 0.00 0.00 → -0.64 -0.63 0.63", "Si* 1.40 -1.40 1.39 → 1.45 -1.39 1.38", "Si* -1.40 1.41 1.39 → -1.40 1.46 1.38", "Si* -1.40 -1.39 -1.41 → -1.40 -1.39 -1.46", "Si* 0.00 0.00 2.73 → 0.02 0.03 2.80", "Si* 0.00 -2.74 -0.01 → 0.02 -2.80 -0.04", "Si* -2.74 0.01 -0.01 → -2.81 0.03 -0.04", "Si* 1.39 1.40 -1.41 → 1.34 1.35 -1.35", "Si 2.74 0.00 -0.01 → 2.74 0.01 -0.01", "Si 0.00 2.74 -0.01 → 0.00 2.75 -0.01", "Si -0.01 0.01 -2.75 → 0.00 0.01 -2.75"]}, "run_times": ["r²SCAN single point, in the DFT code, 2 runs (65 atoms): 15 to 17 s each on 16 vCPUs (AMD EPYC).", "HSE06 single point, in the DFT code, 2 runs (65 atoms): 64 to 90 s each on 16 vCPUs (AMD EPYC).", "RPA+ single point, in the DFT code, 4 runs (65 atoms): 464 to 2,352 s each on 32 vCPUs (Intel Xeon).", "CCSD(T) within RPA+ single point, in the DFT code, 2 runs (65 atoms): 4,625 to 6,044 s each on 32 vCPUs (Intel Xeon)."]}